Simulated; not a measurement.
{"subject": "Diffusion of H as an interstitial along the (101) twin boundary of TiSi2 (C54)", "series": ["Interstitials diffusing along the (101) twin boundary of TiSi2 (C54), in which the moving element changes", "Diffusion of H as an interstitial along grain boundaries of TiSi2 (C54), in which the boundary changes"], "method": "Plane-wave PAW r²SCAN, at a cutoff of 510 eV, with no spin–orbit coupling, zero-point energy, tunnelling or entropy. The periodic cell has 168 sites and one defect, 9.6 Å from its images. Its size is fixed, as are the atoms at its second boundary, 14.5 Å away. The perfect crystal's cell has 96 sites, and meshes that are about as dense. A learned potential proposed the defect's forms and the hops between them, some of several atoms at once, within about 4.5 Å of the boundary. An optimiser of ours then relaxed on r²SCAN's forces the forms that might be lowest, and the forms and saddles of the lowest routes, aiming at 0.03 eV/Å, on 6 k-points and with a Gaussian smearing of 0.25 eV. Those runs had no spin. Hops in which atoms pass from site to site in a ring round the cell, or that take an antisite about half its width from the rest of the defect, were left out. Each relaxed hop was traced from end to end, in steps that move no atom by more than about 0.7 Å, so a short one may have no points but its ends and its top. No frequencies were calculated. Each energy is a single point on 24 k-points, with a search for lower electronic states, extrapolated from a smearing of 0.15 eV. There the program solves a few k-points and interpolates to the rest, and the search's trials take a coarser mesh. The other methods are such single points on r²SCAN's deciding structures, on 24 k-points, scaled to their own volume of TiSi2: PBEsol (480 eV, lengths × 0.996) and RPBE (480 eV, lengths × 1.0114). Lengths, charges and moments are r²SCAN's. A route is a chain of hops that carries H on without end, at least partly along the named direction, and its migration barrier is its highest point over that defect's lowest form. Each migration barrier counts from the lowest state in its own cell, so where the boundary binds the mover it can have a higher one than the crystal and still carry more.", "known_errors": "In random cases without a gap, a second search, twice as hard and on another potential, changed the easiest direction's value by 0.03 eV on average (2% of the mean value), and by over 0.1 eV in 4 of 32, and the other direction's by 0.02 eV on average (1% of the mean value), and by over 0.1 eV in 3 of 32. In tests, mostly of metals' grain boundaries, a new search in a cell of about twice the area changed the easiest direction's value by 0.15 eV on average (8% of the mean value), and by over 0.1 eV in 7 of 12, and the other direction's by 0.13 eV on average (6% of the mean value), and by over 0.1 eV in 3 of 11. One ordered boundary or interface at 0 K isn't a real one, which is more disordered and has many routes.", "lab_check": "Too few measurements could be compared to pass or fail our migration barriers in conducting compounds. The mean error of r²SCAN was 1.56 eV for 3 loosely measured activation energies of guests in films of TiN (205% of their size, with all of ours too high). Such measurements disagree widely, and a film may have open gaps between its grains.", "clean_boundary": {"method": "r²SCAN", "crystal": "C54", "disorientation_deg": 58.59, "energy_J_m2": 0.306, "excess_volume_A": -0.12, "work_of_separation_J_m2": 3.55, "roomiest_hole_radius_A": 1.76, "roomiest_hole_radius_in_the_bulk_A": 1.74, "repeat_in_coincidence_cells": 1, "found_by": "A search of 928 trials on interatomic potentials, ranked by the learned PET-MAD, varied the grains' slide, the boundary's number of atoms and its repeat, at the crystal's composition. r²SCAN relaxed the lowest candidates, and this is the lowest of those that ended soundly, or the simplest that ties with it."}, "in_the_perfect_crystal": [{"defect": "H as an interstitial", "searched": {"PET-MAD": {"starts": 29, "forms": 3, "paths": 83}, "r²SCAN": {"forms": 1, "paths": 2, "further_tops_looked_at": 7}}, "forms": [{"form": "A", "H": {"neighbours_A": {"Si": [1.79, 1.83], "Ti": [1.82, 1.85]}, "next_atom_beyond_those_A": 2.47, "Voronoi_volume_A3": 8.0, "Bader_charge_e": -0.68}, "over_the_lowest_form_eV": {"r²SCAN": 0.0}}], "main_hops": [{"hop": 1, "between_forms": ["A", "A"], "atoms_that_move_A": [["H", 1.82]], "H_at_the_top": {"neighbours_A": {"Si": [1.63], "Ti": [1.76, 1.77]}, "next_atom_beyond_those_A": 2.23, "Voronoi_volume_A3": 8.4, "Bader_charge_e": -0.74}, "top_over_its_two_ends_eV": {"r²SCAN": [0.19, 0.19]}, "top_over_the_lowest_form_eV": {"r²SCAN": 0.19}}, {"hop": 2, "between_forms": ["A", "A"], "atoms_that_move_A": [["H", 2.91]], "H_at_the_top": {"neighbours_A": {"Si": [1.67, 1.67], "Ti": [1.79]}, "next_atom_beyond_those_A": 2.38, "Voronoi_volume_A3": 8.5, "Bader_charge_e": -0.86}, "top_over_its_two_ends_eV": {"r²SCAN": [0.39, 0.39]}, "top_over_the_lowest_form_eV": {"r²SCAN": 0.39}}], "lowest_route_in_any_direction": {"hops_in_a_repeat": 4, "repeat_A": 4.75, "highest_hop": 2, "migration_barrier_eV": {"r²SCAN": 0.39, "PBEsol": 0.44, "RPBE": 0.38}}}], "at_the_boundary": [{"defect": "H as an interstitial", "searched": {"PET-MAD": {"starts": 104, "forms": 22, "paths": 494}, "r²SCAN": {"forms": 8, "paths": 9, "further_tops_looked_at": 23}}, "forms": [{"form": "A", "H": {"height_A": 4.78, "neighbours_A": {"Si": [1.79, 1.81], "Ti": [1.82, 1.84]}, "next_atom_beyond_those_A": 2.45, "Voronoi_volume_A3": 8.0, "Bader_charge_e": -0.68}, "over_the_lowest_form_eV": {"r²SCAN": 0.0}}, {"form": "B", "H": {"height_A": 4.45, "neighbours_A": {"Si": [1.77, 1.84], "Ti": [1.82, 1.84]}, "next_atom_beyond_those_A": 2.45, "Voronoi_volume_A3": 8.0, "Bader_charge_e": -0.68}, "over_the_lowest_form_eV": {"r²SCAN": 0.01}}, {"form": "C", "H": {"height_A": 3.73, "neighbours_A": {"Si": [1.79, 1.82], "Ti": [1.84, 1.85]}, "next_atom_beyond_those_A": 2.47, "Voronoi_volume_A3": 8.1, "Bader_charge_e": -0.67}, "over_the_lowest_form_eV": {"r²SCAN": 0.03}}, {"form": "D", "H": {"height_A": 2.69, "neighbours_A": {"Si": [1.79, 1.8], "Ti": [1.84, 1.86]}, "next_atom_beyond_those_A": 2.46, "Voronoi_volume_A3": 8.0, "Bader_charge_e": -0.68}, "over_the_lowest_form_eV": {"r²SCAN": 0.04}}, {"form": "E", "H": {"height_A": 2.43, "neighbours_A": {"Si": [1.77, 1.84], "Ti": [1.81, 1.85]}, "next_atom_beyond_those_A": 2.49, "Voronoi_volume_A3": 8.0, "Bader_charge_e": -0.67}, "over_the_lowest_form_eV": {"r²SCAN": 0.08}}, {"form": "F", "H": {"height_A": 1.23, "neighbours_A": {"Si": [1.77, 1.91], "Ti": [1.83, 1.86]}, "next_atom_beyond_those_A": 2.3, "Voronoi_volume_A3": 7.9, "Bader_charge_e": -0.68}, "over_the_lowest_form_eV": {"r²SCAN": 0.12}}], "main_hops": [{"hop": 1, "between_forms": ["D", "F"], "atoms_that_move_A": [["H", 1.91]], "H_at_the_top": {"height_A": 2.71, "neighbours_A": {"Si": [1.63], "Ti": [1.77, 1.78]}, "next_atom_beyond_those_A": 2.22, "Voronoi_volume_A3": 8.4, "Bader_charge_e": -0.74}, "top_over_its_two_ends_eV": {"r²SCAN": [0.2, 0.12]}, "top_over_the_lowest_form_eV": {"r²SCAN": 0.24}}, {"hop": 2, "between_forms": ["C", "D"], "atoms_that_move_A": [["H", 2.44]], "H_at_the_top": {"height_A": 3.53, "neighbours_A": {"Si": [1.68, 1.7], "Ti": [1.75]}, "next_atom_beyond_those_A": 2.32, "Voronoi_volume_A3": 8.7, "Bader_charge_e": -0.78}, "top_over_its_two_ends_eV": {"r²SCAN": [0.4, 0.38]}, "top_over_the_lowest_form_eV": {"r²SCAN": 0.43}}, {"hop": 3, "between_forms": ["F", "C"], "atoms_that_move_A": [["H", 3.01]], "H_at_the_top": {"height_A": 2.92, "neighbours_A": {"Si": [1.67, 1.67], "Ti": [1.79]}, "next_atom_beyond_those_A": 2.38, "Voronoi_volume_A3": 8.6, "Bader_charge_e": -0.86}, "top_over_its_two_ends_eV": {"r²SCAN": [0.32, 0.41]}, "top_over_the_lowest_form_eV": {"r²SCAN": 0.44}}, {"hop": 4, "between_forms": ["B", "A"], "atoms_that_move_A": [["H", 3.31]], "H_at_the_top": {"height_A": 5.63, "neighbours_A": {"Si": [1.67, 1.67], "Ti": [1.73]}, "next_atom_beyond_those_A": 2.35, "Voronoi_volume_A3": 8.5, "Bader_charge_e": -0.8}, "top_over_its_two_ends_eV": {"r²SCAN": [0.44, 0.45]}, "top_over_the_lowest_form_eV": {"r²SCAN": 0.45}}, {"hop": 5, "between_forms": ["A", "E"], "atoms_that_move_A": [["H", 2.88]], "H_at_the_top": {"height_A": 3.25, "neighbours_A": {"Si": [1.65, 1.67], "Ti": [1.79]}, "next_atom_beyond_those_A": 2.39, "Voronoi_volume_A3": 8.5, "Bader_charge_e": -0.87}, "top_over_its_two_ends_eV": {"r²SCAN": [0.45, 0.37]}, "top_over_the_lowest_form_eV": {"r²SCAN": 0.45}}], "lowest_route_along_[010]": {"hops_in_a_repeat": 10, "repeat_A": {"[010]": 8.23, "[-101]": 0.0}, "highest_hop": 5, "migration_barrier_eV": {"r²SCAN": 0.45, "PBEsol": 0.5, "RPBE": 0.43}}, "lowest_route_along_[-101]": {"hops_in_a_repeat": 6, "repeat_A": {"[010]": 0.0, "[-101]": 4.89}, "highest_hop": 3, "migration_barrier_eV": {"r²SCAN": 0.44, "PBEsol": 0.49, "RPBE": 0.42}}}], "result": {"in the perfect crystal": {"migration_barrier_eV": {"r²SCAN": 0.39, "PBEsol": 0.44, "RPBE": 0.38}}, "along [010]": {"migration_barrier_eV": {"r²SCAN": 0.45, "PBEsol": 0.5, "RPBE": 0.43}}, "along [-101]": {"migration_barrier_eV": {"r²SCAN": 0.44, "PBEsol": 0.49, "RPBE": 0.42}}, "segregation_energy_eV_negative_if_bound": {"r²SCAN": 0.07, "PBEsol": 0.05, "RPBE": 0.06}, "easiest_top_over_the_lowest_state_in_the_perfect_crystal_eV": {"r²SCAN": 0.51, "PBEsol": 0.54, "RPBE": 0.48}, "easiest_direction_less_the_perfect_crystal_eV": {"r²SCAN": 0.05, "PBEsol": 0.05, "RPBE": 0.04}, "agreement": "In r²SCAN, PBEsol and RPBE the difference is within 0.05 eV of zero.", "with_the_segregation_energy_counted": {"about": "That difference plus the segregation energy is the change in the activation energy of the flux that this defect carries, while it's dilute and in equilibrium with the perfect crystal. A strongly bound one soon fills its sites, and then gains less. Another defect may carry more.", "easiest_direction_less_the_perfect_crystal_eV": {"r²SCAN": 0.12, "PBEsol": 0.1, "RPBE": 0.1}, "agreement": "The methods agree on the sign. In r²SCAN, PBEsol and RPBE that flux has a higher activation energy along the boundary. They span 0.02 eV, or 17% of the largest."}, "log10_rates": {"about": "The common logarithm of (kT/h) exp(−E/kT), per second, with that migration barrier as E. The prefactor is assumed, and entropies and correlation are left out, so it may be off by a few powers of ten. It's for a defect that is already there.", "at_100_C": {"easiest direction": {"r²SCAN": 6.9, "PBEsol": 6.3, "RPBE": 7.2, "spread": 0.9}, "perfect crystal": {"r²SCAN": 7.6, "PBEsol": 6.9, "RPBE": 7.8, "spread": 0.9}}, "at_400_C": {"easiest direction": {"r²SCAN": 9.9, "PBEsol": 9.5, "RPBE": 10.0, "spread": 0.5}, "perfect crystal": {"r²SCAN": 10.2, "PBEsol": 9.9, "RPBE": 10.3, "spread": 0.4}}}}, "structures": {"of": "H as an interstitial, at the boundary, relaxed in r²SCAN", "cell_A": [[8.228, 4.885, 0.0], [-8.228, 4.885, 0.0], [0.0, 0.0, 28.9399]], "boundary_at_z_A": 14.47, "symbols": "Si Si Si Si Ti Ti Ti Ti Ti Ti Si Si Si Si Ti Ti Ti Ti Ti Ti Si Si Si Si Si Si Si Si Ti Ti Ti Ti Si Si Si Si Si Si Si Si Ti Ti Ti Ti Si Si Si Si Si Si Si Si Ti Ti Si Si Si Si Ti Ti Ti Ti Si Si Si Si Si Si Si Si Ti Ti Ti Ti Si Si Si Si Si Si Si Si Ti Ti Ti Ti Si Si Si Si Si Si Si Si Si Si Si Si Si Si Si Si Ti Ti Ti Ti Si Si Si Si Si Si Si Si Ti Ti Ti Ti Si Si Si Si Si Si Si Si Ti Ti Si Si Si Si Ti Ti Ti Ti Si Si Si Si Si Si Si Si Ti Ti Ti Ti Si Si Si Si Si Si Si Si Ti Ti Ti Ti Si Si Si Si Si Si Si Si H", "lowest_form_A": [[2.46, 2.66, 0.0], [7.82, 2.87, 0.0], [4.52, 0.43, 0.0], [1.66, 0.22, 0.0], [5.16, 2.87, 0.0], [7.18, 0.42, 0.0], [1.04, 1.7, 1.98], [3.08, 4.14, 1.98], [1.04, 1.7, 26.96], [3.08, 4.14, 26.96], [2.46, 7.55, 0.0], [7.82, 7.75, 0.0], [4.52, 5.31, 0.0], [1.66, 5.1, 0.0], [5.16, 7.75, 0.0], [7.18, 5.31, 0.0], [1.04, 6.58, 1.98], [3.08, 9.02, 1.98], [1.04, 6.58, 26.96], [3.08, 9.02, 26.96], [0.29, 4.14, 2.04], [3.82, 1.69, 2.04], [5.88, 4.15, 2.07], [6.47, 1.7, 2.07], [1.76, 2.96, 4.09], [2.35, 0.51, 4.09], [4.42, 2.98, 4.12], [7.92, 0.54, 4.13], [5.14, 0.54, 4.13], [7.2, 2.98, 4.13], [3.1, 1.79, 6.16], [1.03, 4.24, 6.18], [0.31, 1.8, 6.19], [3.82, 4.25, 6.18], [6.48, 4.26, 6.2], [5.87, 1.82, 6.2], [2.44, 3.1, 8.18], [1.75, 0.65, 8.26], [7.92, 3.09, 8.27], [4.42, 0.64, 8.26], [5.14, 3.09, 8.29], [7.2, 0.64, 8.3], [3.08, 4.35, 10.33], [1.02, 1.93, 10.35], [0.14, 4.39, 10.39], [3.83, 1.9, 10.35], [6.46, 1.94, 10.38], [5.88, 4.38, 10.38], [2.35, 0.74, 12.41], [1.77, 3.18, 12.44], [7.94, 0.77, 12.48], [4.4, 3.2, 12.44], [7.19, 3.2, 12.49], [5.14, 0.76, 12.49], [5.77, 2.22, 14.48], [0.4, 2.03, 14.48], [3.7, 4.47, 14.48], [6.56, 4.67, 14.48], [3.06, 2.02, 14.47], [1.04, 4.47, 14.48], [7.19, 3.2, 16.46], [5.15, 0.76, 16.46], [7.93, 0.76, 16.52], [4.4, 3.2, 16.52], [2.35, 0.75, 16.54], [1.76, 3.19, 16.55], [6.47, 1.94, 18.57], [5.87, 4.38, 18.57], [3.81, 1.91, 18.61], [0.3, 4.35, 18.61], [3.08, 4.36, 18.61], [1.03, 1.91, 18.61], [5.14, 3.09, 20.65], [7.2, 0.65, 20.65], [7.92, 3.09, 20.67], [4.42, 0.65, 20.67], [1.75, 0.63, 20.68], [2.36, 3.07, 20.68], [5.87, 1.82, 22.74], [6.48, 4.26, 22.74], [3.8, 4.25, 22.74], [0.31, 1.8, 22.74], [1.03, 4.25, 22.77], [3.09, 1.8, 22.77], [5.14, 0.54, 24.81], [7.2, 2.98, 24.81], [7.92, 0.54, 24.81], [4.42, 2.98, 24.81], [1.76, 2.96, 24.85], [2.35, 0.51, 24.85], [5.87, 4.15, 26.87], [6.47, 1.7, 26.87], [0.29, 4.14, 26.9], [3.82, 1.69, 26.9], [0.29, 9.02, 2.04], [3.82, 6.58, 2.04], [5.87, 9.03, 2.07], [6.47, 6.59, 2.07], [1.76, 7.84, 4.1], [2.35, 5.4, 4.09], [4.42, 7.87, 4.12], [7.92, 5.42, 4.12], [5.15, 5.42, 4.13], [7.2, 7.86, 4.13], [3.09, 6.69, 6.18], [1.03, 9.13, 6.18], [0.31, 6.69, 6.19], [3.81, 9.13, 6.19], [6.47, 9.15, 6.2], [5.87, 6.71, 6.2], [2.36, 7.97, 8.26], [1.76, 5.55, 8.24], [7.87, 7.96, 8.23], [4.43, 5.53, 8.26], [5.13, 7.97, 8.29], [7.2, 5.53, 8.29], [3.07, 9.24, 10.34], [1.02, 6.8, 10.34], [0.3, 9.23, 10.34], [3.8, 6.79, 10.34], [6.45, 6.82, 10.37], [5.82, 9.26, 10.37], [2.34, 5.62, 12.4], [1.75, 8.07, 12.41], [7.93, 5.64, 12.44], [4.39, 8.08, 12.44], [7.18, 8.09, 12.48], [5.15, 5.64, 12.49], [5.78, 7.11, 14.47], [0.41, 6.92, 14.5], [3.7, 9.35, 14.48], [6.56, 9.54, 14.48], [3.07, 6.91, 14.47], [1.04, 9.36, 14.48], [7.19, 8.08, 16.46], [5.15, 5.64, 16.46], [7.94, 5.64, 16.52], [4.4, 8.08, 16.51], [2.35, 5.64, 16.55], [1.76, 8.08, 16.55], [6.47, 6.82, 18.57], [5.87, 9.27, 18.57], [3.81, 6.8, 18.61], [0.3, 9.24, 18.61], [3.08, 9.24, 18.61], [1.03, 6.8, 18.61], [5.14, 7.98, 20.65], [7.2, 5.53, 20.65], [7.92, 7.97, 20.67], [4.42, 5.53, 20.67], [1.75, 5.52, 20.68], [2.36, 7.96, 20.68], [5.87, 6.71, 22.74], [6.48, 9.15, 22.74], [3.8, 9.13, 22.74], [0.31, 6.69, 22.74], [1.03, 9.13, 22.77], [3.09, 6.69, 22.77], [5.14, 5.42, 24.81], [7.2, 7.87, 24.81], [7.92, 5.43, 24.81], [4.42, 7.87, 24.81], [1.76, 7.84, 24.85], [2.35, 5.4, 24.85], [5.87, 9.03, 26.87], [6.47, 6.59, 26.87], [0.29, 9.02, 26.9], [3.82, 6.58, 26.9], [1.56, 3.54, 9.69]], "top_of_the_easiest_route_A": [[2.46, 2.66, 0.0], [7.82, 2.87, 0.0], [4.52, 0.43, 0.0], [1.66, 0.22, 0.0], [5.16, 2.87, 0.0], [7.18, 0.42, 0.0], [1.04, 1.7, 1.98], [3.08, 4.14, 1.98], [1.04, 1.7, 26.96], [3.08, 4.14, 26.96], [2.46, 7.55, 0.0], [7.82, 7.75, 0.0], [4.52, 5.31, 0.0], [1.66, 5.1, 0.0], [5.16, 7.75, 0.0], [7.18, 5.31, 0.0], [1.04, 6.58, 1.98], [3.08, 9.02, 1.98], [1.04, 6.58, 26.96], [3.08, 9.02, 26.96], [0.29, 4.14, 2.04], [3.82, 1.69, 2.04], [5.87, 4.15, 2.07], [6.47, 1.71, 2.07], [1.76, 2.96, 4.09], [2.35, 0.51, 4.09], [4.42, 2.98, 4.12], [7.92, 0.54, 4.12], [5.14, 0.54, 4.13], [7.2, 2.98, 4.13], [3.08, 1.8, 6.17], [1.02, 4.25, 6.17], [0.3, 1.8, 6.19], [3.79, 4.25, 6.18], [6.47, 4.27, 6.2], [5.86, 1.82, 6.2], [2.34, 3.08, 8.26], [1.74, 0.63, 8.26], [7.91, 3.09, 8.26], [4.41, 0.65, 8.26], [5.11, 3.11, 8.26], [7.2, 0.64, 8.28], [3.08, 4.36, 10.33], [1.02, 1.91, 10.34], [0.3, 4.35, 10.34], [3.76, 1.91, 10.33], [6.29, 1.99, 10.21], [5.87, 4.41, 10.34], [2.36, 0.73, 12.41], [1.77, 3.17, 12.41], [8.12, 0.65, 12.56], [4.41, 3.2, 12.43], [7.2, 3.16, 12.45], [5.16, 0.75, 12.47], [5.8, 2.21, 14.47], [0.42, 2.01, 14.48], [3.74, 4.46, 14.48], [6.58, 4.63, 14.47], [3.08, 2.02, 14.47], [1.08, 4.45, 14.5], [7.2, 3.19, 16.47], [5.17, 0.75, 16.47], [7.95, 0.74, 16.53], [4.42, 3.19, 16.52], [2.37, 0.74, 16.55], [1.78, 3.18, 16.56], [6.48, 1.93, 18.58], [5.89, 4.37, 18.58], [3.82, 1.9, 18.61], [0.32, 4.34, 18.61], [3.1, 4.35, 18.61], [1.04, 1.9, 18.61], [5.15, 3.08, 20.66], [7.21, 0.64, 20.66], [7.93, 3.08, 20.68], [4.44, 0.64, 20.68], [1.76, 0.62, 20.69], [2.37, 3.07, 20.68], [5.88, 1.82, 22.74], [6.48, 4.26, 22.74], [3.81, 4.24, 22.75], [0.32, 1.8, 22.75], [1.03, 4.24, 22.77], [3.1, 1.8, 22.77], [5.15, 0.54, 24.81], [7.2, 2.98, 24.81], [7.93, 0.54, 24.81], [4.42, 2.98, 24.82], [1.76, 2.95, 24.85], [2.36, 0.51, 24.85], [5.87, 4.15, 26.87], [6.47, 1.7, 26.87], [0.29, 4.14, 26.9], [3.82, 1.69, 26.9], [0.29, 9.02, 2.04], [3.82, 6.58, 2.04], [5.87, 9.03, 2.07], [6.47, 6.59, 2.07], [1.76, 7.84, 4.09], [2.35, 5.4, 4.09], [4.42, 7.87, 4.12], [7.92, 5.43, 4.12], [5.14, 5.43, 4.13], [7.2, 7.87, 4.13], [3.08, 6.69, 6.17], [1.02, 9.13, 6.17], [0.3, 6.69, 6.19], [3.8, 9.13, 6.19], [6.47, 9.15, 6.2], [5.86, 6.71, 6.2], [2.36, 7.96, 8.26], [1.75, 5.52, 8.26], [7.91, 7.97, 8.26], [4.41, 5.54, 8.26], [5.14, 7.98, 8.29], [7.2, 5.54, 8.28], [3.08, 9.23, 10.33], [1.02, 6.79, 10.34], [0.3, 9.24, 10.33], [3.81, 6.79, 10.34], [6.47, 6.83, 10.36], [5.88, 9.27, 10.36], [2.41, 5.63, 12.41], [1.77, 8.06, 12.41], [7.94, 5.62, 12.44], [4.41, 8.08, 12.43], [7.19, 8.07, 12.48], [5.17, 5.64, 12.48], [5.8, 7.09, 14.48], [0.42, 6.91, 14.51], [3.73, 9.35, 14.47], [6.56, 9.53, 14.48], [3.09, 6.9, 14.48], [1.06, 9.34, 14.48], [7.21, 8.07, 16.47], [5.17, 5.63, 16.46], [7.96, 5.63, 16.52], [4.42, 8.08, 16.52], [2.38, 5.63, 16.55], [1.78, 8.07, 16.55], [6.48, 6.82, 18.58], [5.89, 9.26, 18.58], [3.82, 6.79, 18.61], [0.32, 9.23, 18.61], [3.1, 9.23, 18.61], [1.04, 6.79, 18.61], [5.15, 7.97, 20.66], [7.21, 5.53, 20.66], [7.93, 7.97, 20.68], [4.44, 5.53, 20.68], [1.76, 5.51, 20.68], [2.37, 7.95, 20.68], [5.88, 6.7, 22.74], [6.48, 9.14, 22.74], [3.81, 9.13, 22.75], [0.32, 6.69, 22.75], [1.03, 9.13, 22.77], [3.1, 6.68, 22.77], [5.15, 5.42, 24.81], [7.2, 7.86, 24.81], [7.93, 5.42, 24.81], [4.42, 7.87, 24.81], [1.76, 7.84, 24.85], [2.36, 5.4, 24.85], [5.87, 9.03, 26.87], [6.47, 6.59, 26.87], [0.29, 9.02, 26.9], [3.82, 6.58, 26.9], [7.22, 1.62, 11.55]]}, "run_times": ["search for forms and paths on the learned potential PET-MAD (169 atoms): 4,263 s on 16 vCPUs (Intel Xeon).", "r²SCAN relaxations of forms, paths and saddles in the DFT code, 33 runs (97 to 169 atoms): 69 to 4,040 s each on 8 vCPUs (AMD EPYC, Intel Xeon).", "search for forms and paths on the learned potential PET-MAD, 12 runs (97 to 169 atoms): 3 to 2,454 s each on 8 vCPUs (AMD EPYC, Intel Xeon).", "r²SCAN single point, with a search for lower electronic states, in the DFT code, 12 runs (168 to 169 atoms): 37 to 57 s each on one H100.", "PBEsol stresses of the perfect crystal, for its lattice, in the DFT code (6 atoms): 76 s on 16 vCPUs (AMD EPYC).", "PBEsol single point, with a search for lower electronic states, in the DFT code, 7 runs (168 to 169 atoms): 23 to 39 s each on one H100.", "RPBE stresses of the perfect crystal, for its lattice, in the DFT code (6 atoms): 59 s on 16 vCPUs (AMD EPYC).", "RPBE single point, with a search for lower electronic states, in the DFT code, 7 runs (168 to 169 atoms): 21 to 31 s each on one H100.", "r²SCAN single point, with a search for lower electronic states, in the DFT code, 4 runs (96 to 97 atoms): 359 to 779 s each on 8 vCPUs (AMD EPYC, Intel Xeon).", "PBEsol single point, with a search for lower electronic states, in the DFT code, 3 runs (96 to 97 atoms): 237 to 788 s each on 8 vCPUs (AMD EPYC, AMD EPYC 9755, Intel Xeon).", "RPBE single point, with a search for lower electronic states, in the DFT code, 3 runs (96 to 97 atoms): 202 to 385 s each on 8 vCPUs (AMD EPYC, Intel Xeon)."]}